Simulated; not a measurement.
{"formula": "Ag4Mo5O17", "space_group": "P-1", "property": "orbital make-up of the electronic states", "method": {"name": "r²SCAN, with Löwdin's projections of the states", "program": "our DFT code", "known_error": "In our tests on 61 crystals, our DFT code and VASP agreed within 0.05 eV on a centre and 1 point on a share nine times in ten, but another choice of orbitals often changes a share by 10 to 60% of itself, and typically moves a centre by 0.1 eV, or by 0.3 for an early metal's d and 0.7 for a metal's p."}, "notes": ["Our DFT code projects the states on free atoms' orbitals, made orthogonal by Löwdin's method, and our own script averages over energy, so counts and shares are approximate.", "A shell's centre is the mean energy of the middle 80% of its filled states, over all its element's atoms, and its marks are the means around their 10% and 90% points. Its count includes its share of the bonds, so a formally empty shell has one too.", "What a shell has below the lowest energy that is counted, as in the 2s bands of N, O and F, is left out, so its count can be short.", "Energies are from the valence-band top, and states are counted down to −12 eV. A shell may have gaps between its marks, so its centre is a mean and needn't be a level. Weight in a distant band can pull a mark far out, and the centre too.", "The shares of the highest filled and the lowest empty state are means over any states that are degenerate with them. Those within 0.3 eV can differ, since a flatter band nearby can outweigh that state.", "The rest of the states lies in shells that aren't named, such as most elements' outer s, or in no orbital, as between the atoms. Most metals' empty p shells aren't projected on, so their neighbours' counts and shares take in part of that weight.", "The remaining notes are on the crystal's structure and ground state.", "r²SCAN puts Cu's and Ag's filled d levels too high, so such a compound's gap is typically 0.8 to 1.5 eV too narrow, and can close."], "values": {"filled_shells": {"Ag 4d": {"electrons_per_atom": 9.8, "centre_eV": -1.75, "lower_mark_eV": -3.8, "upper_mark_eV": -0.6}, "Mo 4d": {"electrons_per_atom": 3.4, "centre_eV": -5.3, "lower_mark_eV": -6.8, "upper_mark_eV": -2.7}, "O 2p": {"electrons_per_atom": 4.8, "centre_eV": -3.83, "lower_mark_eV": -6.2, "upper_mark_eV": -1.7}}, "shares_within_0.3_eV_of_the_valence_band_top_percent": {"Ag 4d": 58, "O 2p": 33, "Mo 4d": 4, "the rest": 4}, "shares_within_0.3_eV_of_the_conduction_band_bottom_percent": {"Mo 4d": 62, "O 2p": 26, "Ag 4d": 1, "the rest": 11}, "shares_of_the_highest_filled_state_percent": {"Ag 4d": 56, "O 2p": 37, "Mo 4d": 3, "the rest": 4}, "shares_of_the_lowest_empty_state_percent": {"Mo 4d": 62, "O 2p": 25, "Ag 4d": 2, "the rest": 11}}, "structure": {"cell": {"a": 7.255, "b": 9.674, "c": 11.415, "alpha": 108.03, "beta": 92.97, "gamma": 106.81}, "sites": [["Ag", "2i", 0.0476, 0.2896, 0.0809], ["Ag", "2i", 0.1741, 0.8949, 0.2727], ["Ag", "2i", 0.2127, 0.7707, 0.5325], ["Ag", "2i", 0.3086, 0.4786, 0.4068], ["Mo", "2i", 0.157, 0.4499, 0.6818], ["Mo", "2i", 0.268, 0.0459, 0.8509], ["Mo", "2i", 0.3635, 0.1861, 0.6208], ["Mo", "2i", 0.375, 0.628, 0.0265], ["Mo", "2i", 0.4913, 0.2128, 0.1908], ["O", "2i", 0.0359, 0.4893, 0.2644], ["O", "2i", 0.0641, 0.0921, 0.8942], ["O", "2i", 0.0982, 0.3956, 0.5172], ["O", "2i", 0.1128, 0.267, 0.7028], ["O", "2i", 0.1684, 0.6733, 0.0642], ["O", "2i", 0.2284, 0.8623, 0.8626], ["O", "2i", 0.2305, 0.0077, 0.679], ["O", "2i", 0.2301, 0.1006, 0.4738], ["O", "2i", 0.28, 0.2565, 0.2192], ["O", "2i", 0.331, 0.4428, 0.0318], ["O", "2i", 0.3392, 0.5891, 0.8501], ["O", "2i", 0.3383, 0.6624, 0.6649], ["O", "2i", 0.4105, 0.8418, 0.3975], ["O", "2i", 0.4314, 0.3921, 0.646], ["O", "2i", 0.439, 0.0264, 0.1986], ["O", "2i", 0.4493, 0.1665, 0.0079], ["O", "2i", 0.4458, 0.2482, 0.8285]], "relaxed_in": "r²SCAN", "starting_structure": "a guess, made by putting other elements into another crystal's structure, and relaxing or resizing it with learned potentials"}, "ground_state": {"method": "r²SCAN", "program": "our DFT code", "energy_above_hull_meV_per_atom": 0, "magnetic_order": "none"}, "run_times": {"this_property": ["Our DFT code, r²SCAN single point with density of states (52 atoms, 36 k-points, 336-point k-mesh for the density of states): 11 min on 16 vCPUs (AMD EPYC)."]}}